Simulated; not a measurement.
{"material": "NbRu3", "structure_type": "space group Pm-3m", "space_group": "Pm-3m (221)", "method": "Plane-wave PAW DFT, on a perfect, fully ordered crystal. r²SCAN, PBEsol and RPBE each relaxed it at 0 K within its space group, and searched its primitive cell for a lower electronic or magnetic state. Each keeps its own lattice. The main method is r²SCAN, whose lattice and moments any further method takes, with no such search. Spin–orbit coupling is left out unless it's named. The values are thermal means at 295 K over the interpolated bands' Fermi surface, of both spins. ρλ is the resistivity times the mean free path if every state has the same path, and at equal specularity and reflection a lower one usually means that walls and grain boundaries cost less. Its mean is that of the mean conductivity. The ballistic conductance is per area of the named plane. Sheets are counted in the double-zone scheme where the space group sticks bands together. A separate HSE06 run did search for a lower state, and the doubts give its result. These values have no lab check of their own.", "conventional_cell_by_method": {"r²SCAN": {"a_A": 3.872}, "PBEsol": {"a_A": 3.8516}, "RPBE": {"a_A": 3.9135}}, "primitive_cell_in_r²SCAN": {"vectors_A": [[3.872, 0.0, 0.0], [0.0, 3.872, 0.0], [0.0, 0.0, 3.872]], "fractional_sites": [["Nb", 0.0, 0.0, 0.0], ["Ru", 0.0, 0.5, 0.5], ["Ru", 0.5, 0.0, 0.5], ["Ru", 0.5, 0.5, 0.0]]}, "doubts": ["Some of these results are doubtful; see the notes after them."], "by_method": {"r²SCAN": {"rho_lambda_1e-16_ohm_m2": 4.87, "ballistic_conductance_1e15_S_m2": {"(001)": 1.53, "(110)": 1.52, "(111)": 1.55, "mean over all planes": 1.54}, "area_of_both_spins_per_A2": 62.8, "mean_speed_1e5_m_s": 6.49, "states_per_eV_and_atom": 1.0}, "PBEsol": {"rho_lambda_1e-16_ohm_m2": 4.78, "ballistic_conductance_1e15_S_m2": {"(001)": 1.55, "(110)": 1.55, "(111)": 1.57, "mean over all planes": 1.57}, "area_of_both_spins_per_A2": 63.9, "mean_speed_1e5_m_s": 6.31, "states_per_eV_and_atom": 1.05}, "RPBE": {"rho_lambda_1e-16_ohm_m2": 4.96, "ballistic_conductance_1e15_S_m2": {"(001)": 1.5, "(110)": 1.49, "(111)": 1.52, "mean over all planes": 1.51}, "area_of_both_spins_per_A2": 61.7, "mean_speed_1e5_m_s": 5.99, "states_per_eV_and_atom": 1.11}, "r²SCAN with spin–orbit coupling": {"rho_lambda_1e-16_ohm_m2": 4.92, "ballistic_conductance_1e15_S_m2": {"(001)": 1.51, "(110)": 1.51, "(111)": 1.53, "mean over all planes": 1.53}, "area_of_both_spins_per_A2": 62.2, "mean_speed_1e5_m_s": 6.36, "states_per_eV_and_atom": 1.01}, "LAK": {"rho_lambda_1e-16_ohm_m2": 4.92, "ballistic_conductance_1e15_S_m2": {"(001)": 1.51, "(110)": 1.5, "(111)": 1.53, "mean over all planes": 1.52}, "area_of_both_spins_per_A2": 62.2, "mean_speed_1e5_m_s": 6.52, "states_per_eV_and_atom": 0.974}, "TASK": {"rho_lambda_1e-16_ohm_m2": 4.83, "ballistic_conductance_1e15_S_m2": {"(001)": 1.54, "(110)": 1.53, "(111)": 1.56, "mean over all planes": 1.55}, "area_of_both_spins_per_A2": 63.2, "mean_speed_1e5_m_s": 6.87, "states_per_eV_and_atom": 0.96}, "HSE06": {"rho_lambda_1e-16_ohm_m2": 4.91, "ballistic_conductance_1e15_S_m2": {"(001)": 1.52, "(110)": 1.5, "(111)": 1.53, "mean over all planes": 1.53}, "area_of_both_spins_per_A2": 62.3, "mean_speed_1e5_m_s": 7.52, "states_per_eV_and_atom": 0.833}}, "mean_rho_lambda": {"range_across_methods_as_percent_of_their_mean": 3.6, "over_copper's_in_the_same_functional": {"r²SCAN": 0.74, "PBEsol": 0.733, "RPBE": 0.716, "r²SCAN with spin–orbit coupling": 0.746, "LAK": 0.746, "TASK": 0.736, "HSE06": 0.746}}, "sheets_in_r²SCAN_at_0_K_with_at_least_1_percent_of_the_area": [{"copies": 1, "form": "open", "percent_of_the_area": 21.0, "mean_speed_1e5_m_s": 4.91}, {"copies": 1, "form": "open", "percent_of_the_area": 21.0, "mean_speed_1e5_m_s": 5.59}, {"copies": 1, "form": "closed, around holes", "percent_of_the_area": 17.0, "mean_speed_1e5_m_s": 6.28}, {"copies": 1, "form": "closed, around holes", "percent_of_the_area": 8.5, "mean_speed_1e5_m_s": 7.83}, {"copies": 1, "form": "closed, around holes", "percent_of_the_area": 6.8, "mean_speed_1e5_m_s": 8.3}, {"copies": 1, "form": "closed, around holes", "percent_of_the_area": 6.0, "mean_speed_1e5_m_s": 7.89}, {"copies": 1, "form": "closed, around holes", "percent_of_the_area": 5.8, "mean_speed_1e5_m_s": 8.18}, {"copies": 1, "form": "closed, around holes", "percent_of_the_area": 3.4, "mean_speed_1e5_m_s": 8.89}, {"copies": 1, "form": "closed, around holes", "percent_of_the_area": 3.1, "mean_speed_1e5_m_s": 9.68}, {"copies": 1, "form": "closed, around holes", "percent_of_the_area": 2.5, "mean_speed_1e5_m_s": 10.3}, {"copies": 3, "form": "closed, around electrons", "percent_of_the_area": 5.8, "mean_speed_1e5_m_s": 3.9}], "percent_of_the_projected_states_within_0.1_eV_of_the_Fermi_level_in_r²SCAN": {"Nb s": 4, "Nb p": 1, "Nb d": 14, "Ru s": 4, "Ru p": 4, "Ru d": 75}, "notes_on_the_results": {"doubts": ["In HSE06 the program warned of a possible lower state, with a gap or unpaired spins, though true metals can get that warning too. A search of the primitive cell found one 23 meV an atom lower, with moments of up to 0.68 µB. All other HSE06 values here are of the higher state. In HSE06 the lower one's mean ρλ is 6.43e-16 Ω m², or 1.31 times the higher one's. Hybrids tend to overstate metals' magnetism, and no finer mesh was tried, so the real crystal may have no such state."]}, "run_times": ["r²SCAN relaxation of the crystal, with a search for lower electronic states, in the DFT code (4 atoms): 26 s on 32 vCPUs (AMD EPYC).", "PBEsol relaxation of the crystal, with a search for lower electronic states, in the DFT code (4 atoms): 13 s on 32 vCPUs (AMD EPYC).", "RPBE relaxation of the crystal, with a search for lower electronic states, in the DFT code (4 atoms): 17 s on 32 vCPUs (AMD EPYC).", "r²SCAN Fermi surface, in the DFT code (4 atoms): 18 s on 16 vCPUs (Intel Xeon).", "PBEsol Fermi surface, in the DFT code (4 atoms): 15 s on 16 vCPUs (Intel Xeon).", "RPBE Fermi surface, in the DFT code (4 atoms): 9 s on 16 vCPUs (Intel Xeon).", "r²SCAN with spin–orbit coupling Fermi surface, in the DFT code (4 atoms): 25 s on 16 vCPUs (Intel Xeon).", "LAK Fermi surface, in the DFT code (4 atoms): 20 s on 16 vCPUs (Intel Xeon).", "TASK Fermi surface, in the DFT code (4 atoms): 12 s on 16 vCPUs (Intel Xeon).", "HSE06 Fermi surface, in the DFT code (4 atoms): 31 s on 16 vCPUs (Intel Xeon).", "HSE06 Fermi surface after a search for lower electronic states, in the DFT code (4 atoms): 134 s on 16 vCPUs (AMD EPYC)."]}